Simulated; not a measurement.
{"material": "P-3m1 BaMg₂Bi₂(0001) on R-3 CaSnO₃(0001)", "family": "junctions of semiconductors and insulators", "design": {"substrate": "CaSnO3 R-3", "film": "BaMg2Bi2", "fit": 1}, "method": "One abrupt interface between two stoichiometric slabs in vacuum, at 0 K, with the film strained to the substrate. Indices are on the axes of each space group's standard setting. Each crystal was relaxed beforehand in r²SCAN+rVV10 in VASP. The learned potential PET-MAD ranked its faces and endings, and with D3 chose the arrangement, and but for magnetic metals and some other magnets set the film's thinning and inner displacements and each slab's far face, which DFT holds as they are. r²SCAN+rVV10 in our DFT code (PAW, 480 eV, dipole correction) relaxed up to 6 Å on each side of the interface, and the same atoms of each slab alone, for up to three pairs of endings. The values are those of the pair with the highest work of separation less the cost of its two cuts, which is the potential's less what the bare slabs gain in DFT. Band edges are those of the unstrained bulk crystals in HSE06, plus any spin–orbit shift, lined up by the atoms' potentials in each slab's middle, and followed to the interface along any field there. The spin–orbit shifts of BaMg₂Bi₂ are HSE06's own, on that build. They're how far the whole zone's edges move, against the mean potential, when the coupling is turned on. The spin–orbit shifts of CaSnO₃ are from r²SCAN in VASP.", "check_against_measurements": {"summary": "The valence offsets were compared with published measurements on 103 pairs, whatever face was measured, and the conduction offsets on 40, many of them derived from measured gaps. They were 0.91 and 0.93 eV off (root mean square). Half of the valence offsets were within 0.38 eV, but 19 missed by over 1 eV, and the worst by 3.9 eV. Sorted afterwards, those with a face that is said to be made neutral by a partly filled plane, or with a warning of a field, did no better than predicting no change, and those with a gap of over 6 eV were about 1.2 eV off. The work and the dipole are unchecked. About a fifth of the library was added after this comparison: most of its magnets, ordered alloys and semimetals, every crystal of over 24 atoms, and those with Pr, Nd or a noble gas.", "properties": {"valence offset": {"bar": "missed, with a mean error in a change of 0.92 eV, against a bar of 0.35 and 1.76 for predicting no change", "least_change_taken_as_resolved": "0.95 eV"}, "conduction offset": {"bar": "missed, with a mean error in a change of 0.70 eV, against a bar of 0.35 and 1.42 for predicting no change", "least_change_taken_as_resolved": "0.95 eV"}}}, "known_limit": "Our DFT code often warns that a k-mesh, which is shifted off Γ, lacks the crystal's symmetry. For 107 bulk crystals with that warning, the HSE06 gaps were within 0.1 eV of VASP's. Its effect on the slabs is untested.", "warnings": ["Nothing tests how far the two crystals would react in time, or whether this interface could be grown. Other faces, endings or oxygen contents can give very different values."], "caution": "Some of these results are doubtful; see the notes after them.", "substrate": {"formula": "CaSnO3", "space_group": "R-3", "lattice_lengths_A": [5.504, 5.504, 15.254], "face": "(0001)", "cells_in_the_ending": 1, "outer_planes_before_relaxing": "Ca, O₃ at 0.9 Å, Sn at 1.9 Å, Sn at 2.3 Å", "on_the_relaxed_bare_face": "each element's outermost atom lies at a depth of 0.0 Å for Ca, 0.6 Å for O and 1.6 Å for Sn", "hse06_gap_eV": 4.8, "r2scan_rvv10_gap_without_spin_orbit_coupling_eV": 3.74, "spin_orbit_coupling_included": true, "bare_ionisation_energy_eV": 5.33, "bare_electron_affinity_eV": 0.54}, "film": {"formula": "BaMg2Bi2", "space_group": "P-3m1", "lattice_lengths_A": [4.86, 4.86, 8.248], "face": "(0001)", "cells_in_the_ending": 1, "outer_planes_before_relaxing": "Mg, Bi at 0.9 Å", "on_the_relaxed_bare_face": "each element's outermost atom lies at a depth of 0.0 Å for Mg, 0.6 Å for Bi and 2.9 Å for Ba", "note": "The lattice lengths are the unstrained crystal's, and the bare levels the strained film's.", "hse06_gap_eV": 0.49, "r2scan_rvv10_gap_without_spin_orbit_coupling_eV": 1.05, "spin_orbit_coupling_included": true, "bare_ionisation_energy_eV": 3.33, "bare_electron_affinity_eV": 2.84}, "fit": "4 cells of BaMg₂Bi₂(0001) on 3 of CaSnO₃(0001), with [2-1-10] along [10-10], in 78.7 Å² and 180 atoms; the film is strained by −1.9% and −1.9% in the plane and +1.4% along its normal", "values": {"valence_offset_eV": null, "conduction_offset_eV": null, "work_of_separation_J_per_m2": 1.08, "shortest_distance_across_A": 2.02, "interface_dipole_eV": null, "alignment": null}, "standard_errors": {"valence_offset_eV": null, "conduction_offset_eV": null, "interface_dipole_eV": null}, "definitions": {"valence_offset_eV": "The film's valence edge less the substrate's.", "conduction_offset_eV": "The film's conduction edge less the substrate's.", "work_of_separation_J_per_m2": "The energy to part the interface into two relaxed slabs, with the film still strained.", "shortest_distance_across_A": "The shortest distance between an atom of the substrate and one of the film.", "interface_dipole_eV": "How far joining raises the film's levels against the substrate's, from where a common vacuum level puts them.", "standard_errors": "Rough allowances for tied endings, a field in a slab, charge in r²SCAN's bands or a semimetal's gap on the k-mesh. They aren't statistical, and leave out the method's own error."}, "search": ["the learned potential PET-MAD, with D3's dispersion, relaxed 32 placings, and has a work of separation of 1.16 J/m² for this one", "CaSnO₃ ends, before relaxing and in one cell of its face, in Ca, O₃ at 0.9 Å, Sn at 1.9 Å, Sn at 2.3 Å", "BaMg₂Bi₂ ends, before relaxing and in one cell of its face, in Mg, Bi at 0.9 Å"], "other_endings": [], "bonding": "shortest distance across 2.02 Å (Mg–O, the film's atom first); contacts within 1.17 times their covalent radii and 0.7 Å of both atoms' shortest: Mg–O 6.4 per nm² at 2.02–2.11 Å, Bi–Ca 8.9 per nm² at 3.27–3.59 Å", "structure": {"cell_A": [[0.0, 9.532, 0.0], [-8.255, -4.766, 0.0], [0.0, 0.0, 57.6]], "symbols": "Ca O O O Sn Sn O O O Ca Ca O O O Sn Sn O O O Ca Ca O O O Sn Sn O O O Ca Ca O O O Sn Sn O O O Ca Ca O O O Sn Sn O O O Ca Ca O O O Sn Sn O O O Ca Ca O O O Sn Sn O O O Ca Ca O O O Sn Sn O O O Ca Ca O O O Sn Sn O O O Ca Ca O O O Sn Sn O O O Ca Ca O O O Sn Sn O O O Ca Ca O O O Sn Sn O O O Ca Mg Bi Ba Bi Mg Mg Bi Ba Bi Mg Mg Bi Ba Bi Mg Mg Bi Ba Bi Mg Mg Bi Ba Bi Mg Mg Bi Ba Bi Mg Mg Bi Ba Bi Mg Mg Bi Ba Bi Mg Mg Bi Ba Bi Mg Mg Bi Ba Bi Mg Mg Bi Ba Bi Mg Mg Bi Ba Bi Mg", "substrate_atoms": 120, "positions_from_the_learned_potential_A": [[-5.5, -0.0, 7.06], [-4.43, 1.77, 7.73], [-2.07, 0.04, 7.73], [-1.75, 2.96, 7.73], [-5.5, 3.18, 8.75], [-2.75, 1.59, 8.97], [-3.85, 3.0, 10.04], [-6.18, 4.7, 10.04], [-6.48, 1.83, 10.04], [-5.5, -0.0, 10.99], [-5.5, 3.18, 11.87], [-1.63, 0.17, 12.81], [-2.09, 3.27, 12.81], [-4.54, 1.32, 12.81], [-2.75, 1.59, 13.78], [-5.5, 0.0, 14.16], [-1.12, 1.42, 15.13], [-3.42, 3.08, 15.13], [-3.71, 0.26, 15.13], [-5.5, 3.18, 16.07], [-2.75, 1.59, 16.95], [-7.13, 3.35, 17.89], [-4.84, 1.68, 17.89], [-4.54, 4.5, 17.89], [-2.75, 4.77, 18.86], [-5.5, 3.18, 19.24], [-6.63, 4.6, 20.22], [-6.17, 1.5, 20.22], [-3.71, 3.44, 20.22], [-2.77, 1.57, 21.08], [-5.5, 0.0, 22.1], [-4.34, 1.81, 23.01], [-2.06, 0.08, 22.87], [-1.85, 3.15, 23.23], [-5.49, 3.1, 24.18], [-2.7, 1.52, 24.27], [-3.83, 2.76, 25.53], [-6.13, 4.78, 25.45], [-6.39, 1.63, 25.22], [-2.72, 4.68, 25.15], [-8.25, 4.77, 7.06], [-7.18, -3.0, 7.73], [-4.82, 4.81, 7.73], [-4.5, -1.81, 7.73], [-8.25, -1.59, 8.75], [-5.5, 6.35, 8.97], [-6.6, -1.76, 10.04], [-0.67, 4.7, 10.04], [-0.98, 1.83, 10.04], [-8.25, 4.76, 10.99], [-0.0, 3.18, 11.87], [-4.38, 4.94, 12.81], [-4.84, -1.5, 12.81], [-7.29, -3.44, 12.81], [-5.5, -3.18, 13.78], [-8.26, -4.77, 14.16], [-3.88, 6.18, 15.13], [-6.17, -1.68, 15.13], [-6.47, 5.03, 15.13], [-0.0, 3.18, 16.07], [-5.5, -3.18, 16.95], [-1.63, 3.35, 17.89], [-7.59, -3.08, 17.89], [-7.29, -0.26, 17.89], [-5.5, -0.0, 18.86], [-8.26, -1.59, 19.24], [-1.12, 4.6, 20.22], [-0.67, 1.5, 20.22], [-6.47, -1.32, 20.22], [-5.52, -3.14, 21.05], [-8.22, 4.76, 22.01], [-7.09, -3.03, 22.93], [-4.59, 4.75, 23.31], [-4.46, -1.95, 22.87], [-8.18, -1.61, 24.05], [-5.49, -3.16, 24.25], [-6.44, -1.63, 25.11], [-0.5, 4.71, 25.47], [-0.88, 1.69, 25.16], [-5.37, -0.11, 26.32], [-2.75, 4.77, 7.06], [-1.68, 6.53, 7.73], [-7.57, 0.04, 7.73], [-7.26, 2.96, 7.73], [-2.75, 7.94, 8.75], [-8.25, 1.59, 8.97], [-1.1, 7.77, 10.04], [-3.42, -0.07, 10.04], [-3.73, 6.6, 10.04], [-2.75, 4.76, 10.99], [-2.75, -1.59, 11.87], [-7.13, 0.17, 12.81], [-7.59, 3.27, 12.81], [-1.79, 6.09, 12.81], [-0.0, 6.36, 13.78], [-2.75, 4.77, 14.16], [-6.63, 1.42, 15.13], [-0.67, 7.85, 15.13], [-0.96, 5.03, 15.13], [-2.75, -1.59, 16.07], [-0.0, 6.36, 16.95], [-4.38, -1.42, 17.89], [-2.09, 6.45, 17.89], [-1.79, -0.26, 17.89], [-0.0, -0.0, 18.86], [-2.75, -1.59, 19.24], [-3.88, -0.17, 20.22], [-3.42, 6.26, 20.22], [-0.96, 8.21, 20.22], [-8.24, 1.57, 21.12], [-2.76, 4.76, 21.91], [-1.67, 6.39, 23.13], [-7.64, 0.08, 22.97], [-7.27, 2.98, 23.09], [-2.73, -1.58, 23.9], [-8.19, 1.59, 24.34], [-1.14, 7.72, 25.39], [-3.44, -0.14, 25.16], [-3.74, 6.69, 25.36], [-0.15, 0.06, 26.47], [-2.72, 4.92, 50.54], [-4.09, -2.23, 49.92], [-5.46, 4.92, 47.6], [-2.71, 4.92, 45.36], [-4.09, -2.23, 44.4], [-2.71, 4.92, 42.4], [-4.09, -2.23, 41.44], [-5.46, 4.92, 39.22], [-2.71, 4.92, 36.99], [-4.09, -2.23, 36.03], [-2.71, 4.92, 34.03], [-4.09, -2.23, 33.07], [-5.51, 4.93, 30.89], [-2.79, 5.0, 28.56], [-2.6, 7.45, 26.86], [-2.72, 0.15, 50.54], [-4.09, 2.53, 49.92], [-5.46, 0.16, 47.6], [-2.71, 0.16, 45.36], [-4.09, 2.54, 44.4], [-2.71, 0.16, 42.4], [-4.09, 2.54, 41.44], [-5.46, 0.16, 39.22], [-2.71, 0.16, 36.99], [-4.09, 2.54, 36.03], [-2.71, 0.16, 34.03], [-4.09, 2.54, 33.07], [-5.47, 0.15, 30.73], [-2.66, 0.12, 28.64], [-3.85, 2.47, 27.56], [-6.84, 2.54, 50.54], [-8.22, -4.62, 49.92], [-1.33, 7.31, 47.6], [-6.84, 2.54, 45.36], [-8.21, -4.61, 44.4], [-6.84, 2.54, 42.4], [-8.22, -4.61, 41.44], [-1.34, 7.31, 39.22], [-6.84, 2.54, 36.99], [-8.21, -4.61, 36.03], [-6.84, 2.54, 34.03], [-8.22, -4.61, 33.07], [-1.27, 7.33, 30.76], [-6.73, 2.53, 28.5], [-5.48, 5.13, 27.32], [-6.84, -2.23, 50.54], [-8.22, 0.15, 49.92], [-1.33, 2.54, 47.6], [-6.84, -2.23, 45.36], [-8.21, 0.16, 44.4], [-6.84, -2.23, 42.4], [-8.22, 0.16, 41.44], [-1.34, 2.54, 39.22], [-6.84, -2.23, 36.99], [-8.21, 0.16, 36.03], [-6.84, -2.23, 34.03], [-8.22, 0.16, 33.07], [-1.33, 2.51, 30.78], [-6.85, -2.25, 28.61], [-0.14, 4.7, 27.47]], "relaxed_positions_A": [[-5.5, -0.0, 7.06], [-4.43, 1.77, 7.73], [-2.07, 0.04, 7.73], [-1.75, 2.96, 7.73], [-5.5, 3.18, 8.75], [-2.75, 1.59, 8.97], [-3.85, 3.0, 10.04], [-6.18, 4.7, 10.04], [-6.48, 1.83, 10.04], [-5.5, -0.0, 10.99], [-5.5, 3.18, 11.87], [-1.63, 0.17, 12.81], [-2.09, 3.27, 12.81], [-4.54, 1.32, 12.81], [-2.75, 1.59, 13.78], [-5.5, 0.0, 14.16], [-1.12, 1.42, 15.13], [-3.42, 3.08, 15.13], [-3.71, 0.26, 15.13], [-5.5, 3.18, 16.07], [-2.75, 1.59, 16.95], [-7.13, 3.35, 17.89], [-4.84, 1.68, 17.89], [-4.54, 4.5, 17.89], [-2.75, 4.77, 18.86], [-5.5, 3.18, 19.24], [-6.63, 4.6, 20.22], [-6.17, 1.5, 20.22], [-3.71, 3.44, 20.22], [-2.78, 1.57, 21.13], [-5.5, -0.0, 22.16], [-4.33, 1.82, 22.98], [-2.07, 0.08, 22.86], [-1.85, 3.13, 23.2], [-5.49, 3.11, 24.16], [-2.7, 1.51, 24.28], [-3.83, 2.76, 25.51], [-6.11, 4.77, 25.44], [-6.36, 1.6, 25.15], [-2.72, 4.67, 25.16], [-8.25, 4.77, 7.06], [-7.18, -3.0, 7.73], [-4.82, 4.81, 7.73], [-4.5, -1.81, 7.73], [-8.25, -1.59, 8.75], [-5.5, 6.35, 8.97], [-6.6, -1.76, 10.04], [-0.67, 4.7, 10.04], [-0.98, 1.83, 10.04], [-8.25, 4.76, 10.99], [0.0, 3.18, 11.87], [-4.38, 4.94, 12.81], [-4.84, -1.5, 12.81], [-7.29, -3.44, 12.81], [-5.5, -3.18, 13.78], [-8.26, -4.77, 14.16], [-3.88, 6.18, 15.13], [-6.17, -1.68, 15.13], [-6.47, 5.03, 15.13], [0.0, 3.18, 16.07], [-5.5, -3.18, 16.95], [-1.63, 3.35, 17.89], [-7.59, -3.08, 17.89], [-7.29, -0.26, 17.89], [-5.5, 0.0, 18.86], [-8.26, -1.59, 19.24], [-1.12, 4.6, 20.22], [-0.67, 1.5, 20.22], [-6.47, -1.32, 20.22], [-5.52, -3.14, 21.09], [-8.22, 4.77, 22.04], [-7.08, -3.03, 22.91], [-4.6, 4.76, 23.27], [-4.45, -1.97, 22.85], [-8.18, -1.61, 24.04], [-5.48, -3.16, 24.27], [-6.43, -1.6, 25.06], [-0.51, 4.7, 25.45], [-0.87, 1.69, 25.14], [-5.39, -0.11, 26.36], [-2.75, 4.77, 7.06], [-1.68, 6.53, 7.73], [-7.57, 0.04, 7.73], [-7.26, 2.96, 7.73], [-2.75, 7.94, 8.75], [-8.25, 1.59, 8.97], [-1.1, 7.77, 10.04], [-3.42, -0.07, 10.04], [-3.73, 6.6, 10.04], [-2.75, 4.76, 10.99], [-2.75, -1.59, 11.87], [-7.13, 0.17, 12.81], [-7.59, 3.27, 12.81], [-1.79, 6.09, 12.81], [0.0, 6.36, 13.78], [-2.75, 4.77, 14.16], [-6.63, 1.42, 15.13], [-0.67, 7.85, 15.13], [-0.96, 5.03, 15.13], [-2.75, -1.59, 16.07], [0.0, 6.36, 16.95], [-4.38, -1.42, 17.89], [-2.09, 6.45, 17.89], [-1.79, -0.26, 17.89], [0.0, 0.0, 18.86], [-2.75, -1.59, 19.24], [-3.88, -0.17, 20.22], [-3.42, 6.26, 20.22], [-0.96, 8.21, 20.22], [-8.23, 1.58, 21.17], [-2.76, 4.77, 21.93], [-1.65, 6.41, 23.09], [-7.66, 0.08, 22.94], [-7.27, 2.97, 23.06], [-2.73, -1.58, 23.89], [-8.19, 1.59, 24.35], [-1.15, 7.73, 25.36], [-3.48, -0.14, 25.11], [-3.72, 6.68, 25.33], [-0.17, 0.1, 26.53], [-2.72, 4.89, 50.49], [-4.1, -2.26, 49.88], [-5.47, 4.89, 47.55], [-2.72, 4.89, 45.31], [-4.1, -2.26, 44.35], [-2.72, 4.89, 42.35], [-4.1, -2.26, 41.4], [-5.47, 4.89, 39.17], [-2.72, 4.89, 36.95], [-4.1, -2.26, 35.99], [-2.72, 4.89, 33.99], [-4.1, -2.26, 33.03], [-5.52, 4.9, 30.91], [-2.81, 4.99, 28.52], [-2.6, 7.43, 26.86], [-2.72, 0.12, 50.49], [-4.1, 2.5, 49.88], [-5.47, 0.13, 47.55], [-2.72, 0.13, 45.31], [-4.1, 2.51, 44.35], [-2.72, 0.13, 42.35], [-4.1, 2.51, 41.4], [-5.47, 0.13, 39.17], [-2.72, 0.13, 36.95], [-4.1, 2.51, 35.99], [-2.72, 0.13, 33.99], [-4.1, 2.51, 33.03], [-5.48, 0.1, 30.75], [-2.7, 0.1, 28.61], [-3.85, 2.47, 27.56], [-6.85, 2.51, 50.49], [-8.23, -4.64, 49.88], [-1.34, 7.28, 47.55], [-6.85, 2.51, 45.31], [-8.22, -4.64, 44.35], [-6.85, 2.51, 42.35], [-8.23, -4.64, 41.4], [-1.35, 7.28, 39.17], [-6.85, 2.51, 36.95], [-8.22, -4.64, 35.99], [-6.85, 2.51, 33.99], [-8.23, -4.64, 33.03], [-1.29, 7.31, 30.78], [-6.78, 2.48, 28.42], [-5.5, 5.06, 27.34], [-6.85, -2.26, 50.49], [-8.23, 0.12, 49.88], [-1.34, 2.51, 47.55], [-6.85, -2.25, 45.31], [-8.22, 0.13, 44.35], [-6.85, -2.25, 42.35], [-8.23, 0.13, 41.4], [-1.35, 2.51, 39.17], [-6.85, -2.25, 36.95], [-8.22, 0.13, 35.99], [-6.85, -2.25, 33.99], [-8.23, 0.13, 33.03], [-1.33, 2.49, 30.78], [-6.88, -2.29, 28.55], [-0.16, 4.66, 27.46]], "largest_force_eV_per_A": 0.016}, "notes_on_the_results": {"warnings": ["The slab of CaSnO₃ carries a field. The values are less sure for that.", "The joined cell has rearranged, moving an atom of Mg in BaMg₂Bi₂ by 2.7 Å, and another search could end elsewhere.", "The comparison with measurements had no search of the whole zone, and took every spin–orbit shift from r²SCAN, so it doesn't test how the edges of BaMg₂Bi₂ are found here."], "why_null": "Values of valence_offset_eV, conduction_offset_eV, interface_dipole_eV and alignment that aren't known to be sound are left out."}, "run_times": ["structure search with the learned potential PET-MAD and D3 (180 atoms): 693 s on 16 vCPUs (AMD EPYC).", "r²SCAN+rVV10 potentials and edges of a bulk crystal in our DFT code, 2 runs (5 to 10 atoms): 4 to 6 s each on 16 vCPUs (AMD EPYC).", "HSE06 band edges of a bulk crystal in our DFT code, 2 runs (5 to 10 atoms): 9 to 25 s each on 16 vCPUs (AMD EPYC, Intel Xeon).", "r²SCAN+rVV10 relaxation of a slab in our DFT code (180 atoms): 6,227 s on 16 vCPUs (Intel Xeon).", "r²SCAN+rVV10 single point of a slab in our DFT code (180 atoms): 1,729 s on 60 vCPUs (Intel Xeon).", "r²SCAN+rVV10 relaxation of a slab in our DFT code, 2 runs (60 to 120 atoms): 45 to 173 s each on 16 vCPUs (Intel Xeon).", "r²SCAN+rVV10 single point of a slab in our DFT code, 2 runs (60 to 120 atoms): 74 to 93 s each on 16 vCPUs (AMD EPYC, Intel Xeon).", "HSE06 band edges of CaSnO₃, at listed points and over the zone, in our DFT code (10 atoms): 15 s on 16 vCPUs (AMD EPYC).", "HSE06 band edges of BaMg₂Bi₂, at listed points and over the zone, in our DFT code (5 atoms): 14 s on 16 vCPUs (Intel Xeon).", "HSE06 band edges of BaMg₂Bi₂ over the zone, without and with spin–orbit coupling, each started from r²SCAN, in our DFT code (5 atoms): 392 s on 16 vCPUs (Intel Xeon)."]}